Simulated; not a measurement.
{"material": "P6/mmm LaGa₂(10-12) on F-43m SiC(100)", "family": "metals on semiconductors and insulators", "design": {"substrate": "SiC", "film": "LaGa2", "fit": 1}, "method": "One abrupt interface between two stoichiometric slabs in vacuum, at 0 K, with the film strained to the substrate. Indices are on the axes of each space group's standard setting. Each crystal was relaxed beforehand in r²SCAN+rVV10 in VASP. The learned potential PET-MAD ranked its faces and endings, and with D3 chose the arrangement, and but for magnetic metals and some other magnets set the film's thinning and inner displacements and each slab's far face, which DFT holds as they are. r²SCAN+rVV10 in our DFT code (PAW, 480 eV, dipole correction) relaxed up to 6 Å on each side of the interface, and the same atoms of each slab alone, for up to three pairs of endings. The values are those of the pair whose joined cell has the lowest energy in that DFT, once their unlike far faces are allowed for. The joined cells have the same atoms, and what one far face costs more than another is taken from single points of the same method, on slabs as wide as one repeat of the ending, which have those far faces, as the potential relaxed them, under the same top. A pair whose interface has other shares of the elements can't be compared in that way. It is placed by its work of separation less the cost of its two cuts, which is the potential's with the bare slabs' gain in DFT taken off, against a pair that differs from it in nothing else, and where two do, against the one that puts it further forward. Band edges are those of the unstrained bulk crystals in HSE06, plus any spin–orbit shift, lined up by the atoms' potentials in each slab's middle, and followed to the interface along any field there.", "check_against_measurements": {"summary": "The barriers were compared with published measurements on 249 pairs, whatever face was measured and with a pair's two barriers related by its measured gap, and were 0.45 eV off for electrons and 0.53 for holes (root mean square), with the largest misses on wide gaps. Their differences between two substrates under one metal beat predicting none, though for electrons only narrowly without the gaps of over 5 eV, but those between two metals on one substrate didn't: they were 0.44 eV off against 0.38, though 70% of those measured at 0.2 eV or more had the right sign. The works were compared with those of 62 pairs, mostly from liquid drops on ceramics or glass and then raised by 28% (the median by which the solid metals' calculated surface energies exceed their liquids' measured surface tensions), and were 0.76 J/m² too high on average, most of all on nitrides, SiC and diamond, and their differences were worse than predicting none (1.04 against 0.54 J/m²). The dipole is unchecked. Where two metals' barriers were calculated to differ by 0.65 eV or more, the measured difference was typically a third of that, so a ranking of metals is the calculation's, and may not hold in real contacts. The 25 electron barriers that were calculated at 0.6 eV or less, with 1.5 eV or more for holes, were 0.5 eV too low on average. About a fifth of the library was added after this comparison: most of its magnets, ordered alloys and semimetals, every crystal of over 24 atoms, and those with Pr, Nd or a noble gas. Eleven electron barriers with those metals, seven of them Cr's, were then 0.77 eV off, or 0.43 without Cr on BN, which was 2.2 eV too low. Three more were stopped unfinished.", "properties": {"electron barrier": {"bar": "missed, with an error in a change of substrate of 0.63 eV, against a bar of 0.40 and 1.31 for predicting no change", "least_change_taken_as_resolved": "0.65 eV"}, "hole barrier": {"bar": "missed, with an error in a change of substrate of 0.80 eV, against a bar of 0.40 and 1.71 for predicting no change", "least_change_taken_as_resolved": "0.8 eV"}}, "failed": {"a barrier's change between two metals on one substrate": "an error of 0.44 eV, against a bar of 0.40 and 0.38 for predicting no change", "work of separation": "an error in a change of 1.04 J/m², against a bar of 0.45 and 0.54 for predicting no change"}}, "known_limit": "Against measurements of liquid metals on crystals with a gap, this method's works of separation did worse than predicting no change. They are those of ideal, clean faces, and can be many times the measured ones, above all on diamond, SiC and nitrides. Our DFT code often warns that a k-mesh, which is shifted off Γ, lacks the crystal's symmetry. For 107 bulk crystals with that warning, the HSE06 gaps were within 0.1 eV of VASP's. Its effect on the slabs is untested.", "warnings": ["Nothing tests how far the two crystals would react in time, or whether this interface could be grown. Other faces, endings or oxygen contents can give very different values."], "caution": "Some of these results are doubtful; see the notes after them.", "substrate": {"formula": "SiC", "space_group": "F-43m", "lattice_lengths_A": [4.35, 4.35, 4.35], "face": "(100)", "cells_in_the_ending": 2, "outer_planes_before_relaxing": "Si, C₂ at 1.1 Å, Si₂ at 2.2 Å", "on_the_relaxed_bare_face": "each element's outermost atom lies at a depth of 0.0 Å for Si and 1.7 Å for C", "hse06_gap_eV": 2.22, "r2scan_rvv10_gap_without_spin_orbit_coupling_eV": 1.68, "spin_orbit_coupling_included": false, "bare_ionisation_energy_eV": null, "bare_electron_affinity_eV": null}, "film": {"formula": "LaGa2", "space_group": "P6/mmm", "lattice_lengths_A": [4.283, 4.283, 4.457], "face": "(10-12)", "cells_in_the_ending": 1, "outer_planes_before_relaxing": "La, Ga at 0.6 Å, Ga at 1.3 Å, La at 1.9 Å", "on_the_relaxed_bare_face": "each element's outermost atom lies at a depth of 0.0 Å for La and 0.6 Å for Ga", "note": "The lattice lengths are the unstrained crystal's, and the bare levels the strained film's.", "bare_work_function_eV": 2.64}, "fit": "1 cell of LaGa₂(10-12) on 4 of SiC(100), with [1-210] along [001], in 37.9 Å² and 93 atoms; the film is strained by +1.6% and +0.5% in the plane and −0.8% along its normal", "values": {"electron_barrier_eV": 1.26, "hole_barrier_eV": 0.97, "work_of_separation_J_per_m2": null, "shortest_distance_across_A": 2.02, "interface_dipole_eV": null}, "standard_errors": {}, "definitions": {"electron_barrier_eV": "The substrate's conduction edge less the Fermi level.", "hole_barrier_eV": "The Fermi level less the substrate's valence edge.", "work_of_separation_J_per_m2": "The energy to part the interface into two relaxed slabs, with the film still strained.", "shortest_distance_across_A": "The shortest distance between an atom of the substrate and one of the film.", "interface_dipole_eV": "How far joining raises the film's levels against the substrate's, from where a common vacuum level puts them."}, "search": ["SiC(100) is made neutral by a partly filled outer plane, and ends, before relaxing and in 2 cells of its face, in Si, C₂ at 1.1 Å, Si₂ at 2.2 Å", "LaGa₂ ends, before relaxing and in one cell of its face, in La, Ga at 0.6 Å, Ga at 1.3 Å, La at 1.9 Å"], "other_endings": null, "bonding": "shortest distance across 2.02 Å (Ga–C, the film's atom first); contacts within 1.17 times their covalent radii and 0.7 Å of both atoms' shortest: Ga–C 5.3 per nm² at 2.02 Å, La–C 5.3 per nm² at 2.44–2.48 Å, Ga–Si 5.3 per nm² at 2.46–2.71 Å, La–Si 7.9 per nm² at 3.10 Å", "structure": {"cell_A": [[3.076, 3.076, 0.0], [-6.152, 6.152, 0.0], [0.0, 0.0, 46.08]], "symbols": "Si C C Si Si C C Si Si C C Si Si C C Si Si C C Si Si C C Si Si C C Si Si C C Si Si C C Si Si C C Si Si C C Si Si C C Si Si C C Si Si C C Si Si C C Si Si C C Si Si C C Si Si C C Si Ga Ga La Ga Ga La Ga Ga La Ga Ga La Ga Ga La Ga Ga La Ga Ga La", "substrate_atoms": 72, "positions_from_the_learned_potential_A": [[-1.55, 4.62, 6.69], [-1.54, 3.75, 8.33], [1.54, 2.41, 8.34], [-3.08, 3.08, 9.27], [-0.0, 3.08, 9.27], [0.08, 4.62, 10.38], [-0.08, 1.54, 10.38], [-1.54, 4.62, 11.44], [-1.54, 1.54, 11.51], [-1.54, 3.09, 12.56], [1.54, 3.06, 12.56], [-3.08, 3.08, 13.65], [0.0, 3.08, 13.65], [0.0, 4.61, 14.73], [0.0, 1.54, 14.73], [-1.54, 4.61, 15.82], [-1.54, 1.54, 15.82], [-1.54, 3.08, 16.91], [1.54, 3.08, 16.91], [-3.08, 3.08, 18.0], [0.0, 3.08, 18.0], [0.0, 4.61, 19.08], [0.0, 1.54, 19.08], [-1.54, 4.61, 20.17], [-1.54, 1.54, 20.17], [-1.53, 3.08, 21.25], [1.54, 3.08, 21.25], [-3.08, 3.08, 22.34], [0.01, 3.07, 22.34], [0.0, 4.63, 23.41], [0.02, 1.52, 23.41], [-1.54, 4.62, 24.49], [-1.52, 1.52, 24.49], [-1.48, 3.07, 25.55], [1.5, 3.08, 25.57], [0.0, 3.44, 26.56], [1.53, 1.55, 6.69], [-4.61, 6.82, 8.33], [-1.54, 5.49, 8.34], [0.0, 0.0, 9.27], [-3.08, 6.15, 9.27], [-2.99, 7.69, 10.38], [-3.16, 4.62, 10.38], [1.54, 1.54, 11.44], [-4.61, 4.62, 11.51], [-4.61, 6.17, 12.56], [-1.54, 6.14, 12.56], [-6.15, 6.15, 13.65], [-3.08, 6.15, 13.65], [-3.08, 7.69, 14.73], [-3.08, 4.61, 14.73], [-4.61, 7.69, 15.82], [-4.61, 4.61, 15.82], [-4.61, 6.15, 16.91], [-1.54, 6.15, 16.91], [-6.15, 6.15, 18.0], [-3.08, 6.15, 18.0], [-3.08, 7.69, 19.08], [-3.08, 4.61, 19.08], [-4.61, 7.69, 20.17], [-4.61, 4.61, 20.17], [-4.61, 6.15, 21.25], [-1.54, 6.15, 21.25], [-3.07, 9.22, 22.34], [-3.08, 6.15, 22.35], [-3.08, 7.69, 23.43], [-3.09, 4.6, 23.43], [-4.61, 7.68, 24.55], [-1.56, 7.7, 24.55], [-4.59, 6.13, 25.6], [-1.58, 6.14, 25.61], [-3.1, 6.04, 26.65], [0.98, 2.41, 39.39], [-5.87, 6.19, 38.85], [-1.9, 2.21, 38.7], [-4.19, 4.51, 37.86], [-1.85, 5.24, 37.3], [-4.03, 7.43, 36.7], [-0.17, 3.57, 36.42], [-1.03, 1.35, 35.55], [-3.28, 3.61, 34.88], [-5.63, 5.95, 34.3], [-3.34, 6.74, 33.67], [0.49, 2.91, 33.03], [-1.74, 5.13, 32.56], [-2.67, 2.96, 31.64], [-4.87, 5.22, 31.23], [-1.02, 1.34, 30.71], [1.18, 2.22, 29.87], [-1.19, 4.46, 29.22], [-3.2, 6.82, 28.96], [-3.05, 3.11, 26.81], [-0.05, 0.47, 27.47]], "relaxed_positions_A": [[-1.55, 4.62, 6.69], [-1.54, 3.75, 8.33], [1.54, 2.41, 8.34], [-3.08, 3.08, 9.27], [-0.0, 3.08, 9.27], [0.08, 4.62, 10.38], [-0.08, 1.54, 10.38], [-1.54, 4.62, 11.44], [-1.54, 1.54, 11.51], [-1.54, 3.09, 12.56], [1.54, 3.06, 12.56], [-3.08, 3.08, 13.65], [0.0, 3.08, 13.65], [0.0, 4.61, 14.73], [0.0, 1.54, 14.73], [-1.54, 4.61, 15.82], [-1.54, 1.54, 15.82], [-1.54, 3.08, 16.91], [1.54, 3.08, 16.91], [-3.08, 3.08, 18.0], [0.0, 3.08, 18.0], [0.0, 4.61, 19.08], [0.0, 1.54, 19.08], [-1.54, 4.61, 20.17], [-1.54, 1.54, 20.17], [-1.54, 3.08, 21.26], [1.54, 3.08, 21.26], [-3.08, 3.08, 22.34], [0.0, 3.08, 22.35], [0.0, 4.63, 23.43], [0.01, 1.53, 23.43], [-1.54, 4.63, 24.52], [-1.51, 1.55, 24.5], [-1.48, 3.07, 25.59], [1.47, 3.1, 25.59], [0.0, 3.53, 26.59], [1.53, 1.55, 6.69], [-4.61, 6.82, 8.33], [-1.54, 5.49, 8.34], [0.0, 0.0, 9.27], [-3.08, 6.15, 9.27], [-2.99, 7.69, 10.38], [-3.16, 4.62, 10.38], [1.54, 1.54, 11.44], [-4.61, 4.62, 11.51], [-4.61, 6.17, 12.56], [-1.54, 6.14, 12.56], [-6.15, 6.15, 13.65], [-3.08, 6.15, 13.65], [-3.08, 7.69, 14.73], [-3.08, 4.61, 14.73], [-4.61, 7.69, 15.82], [-4.61, 4.61, 15.82], [-4.61, 6.15, 16.91], [-1.54, 6.15, 16.91], [-6.15, 6.15, 18.0], [-3.08, 6.15, 18.0], [-3.08, 7.69, 19.08], [-3.08, 4.61, 19.08], [-4.61, 7.69, 20.17], [-4.61, 4.61, 20.17], [-4.61, 6.15, 21.26], [-1.55, 6.15, 21.26], [-3.08, 9.22, 22.35], [-3.08, 6.15, 22.36], [-3.09, 7.7, 23.45], [-3.09, 4.6, 23.45], [-4.62, 7.69, 24.56], [-1.57, 7.71, 24.56], [-4.61, 6.14, 25.63], [-1.58, 6.15, 25.63], [-3.11, 6.0, 26.66], [0.99, 2.41, 39.56], [-5.86, 6.18, 39.03], [-1.89, 2.21, 38.87], [-4.18, 4.5, 38.03], [-1.84, 5.23, 37.48], [-4.02, 7.42, 36.87], [-0.16, 3.56, 36.59], [-1.02, 1.34, 35.73], [-3.28, 3.61, 35.05], [-5.62, 5.95, 34.47], [-3.33, 6.73, 33.84], [0.5, 2.9, 33.2], [-1.83, 5.22, 32.52], [-2.63, 2.93, 31.89], [-4.95, 5.29, 31.3], [-1.05, 1.41, 30.73], [1.14, 2.29, 29.84], [-1.25, 4.49, 29.26], [-3.22, 6.84, 28.98], [-3.05, 3.15, 26.85], [-0.08, 0.54, 27.41]], "largest_force_eV_per_A": 0.067}, "notes_on_the_results": {"warnings": ["SiC's bare levels, and so the dipole, are those of its partly filled plane, and may be far from a real surface's. So may the line-up, where the crystals hardly bond.", "The joined cell has rearranged, moving an atom of Ga in LaGa₂ by 2.3 Å, and another search could end elsewhere.", "The crystals have begun to react or mix, and the values include that. These atoms have lost at least half of their shortest bonds to their own crystal, and are bonded to the other: 1 Ga of LaGa₂ (from Ga to Si) and 1 Ga of LaGa₂ (from Ga to C).", "The pairs of endings don't all have the same shares of the elements at their interfaces. Between those that differ, the true order depends on the elements' chemical potentials, which the ranking leaves out.", "The comparison with measurements ranked the pairs of endings by their works of separation less the learned potential's costs of cutting their faces, and wasn't repeated with this ranking."], "why_null": "Values of bare_ionisation_energy_eV, bare_electron_affinity_eV, work_of_separation_J_per_m2, interface_dipole_eV and other_endings that aren't known to be sound are left out."}, "run_times": ["structure search with the learned potential PET-MAD and D3 (93 atoms): 230 s on 16 vCPUs (Intel Xeon).", "r²SCAN+rVV10 potentials and edges of a bulk crystal in our DFT code (2 atoms): 6 s on 16 vCPUs (Intel Xeon).", "HSE06 band edges of a bulk crystal in our DFT code (2 atoms): 8 s on 16 vCPUs (Intel Xeon).", "r²SCAN+rVV10 relaxation of a slab in our DFT code, 7 runs (21 to 93 atoms): 42 to 206 s each on 16 vCPUs (AMD EPYC, Intel Xeon).", "r²SCAN+rVV10 single point of a slab in our DFT code, 7 runs (21 to 93 atoms): 30 to 214 s each on 16 vCPUs (AMD EPYC, Intel Xeon).", "r²SCAN+rVV10 single points of two or three slabs that differ in their far faces, for the ranking, in our DFT code (36 to 40 atoms): 135 s on 16 vCPUs (Intel Xeon).", "HSE06 band edges of SiC, at listed points and over the zone, in our DFT code (2 atoms): 7 s on 16 vCPUs (Intel Xeon)."]}